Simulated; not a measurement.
{"series": "Single impacts of Ar at 25 eV on β-Si₃N₄(0001) with 6.0 OH and 6.0 NH per nm², along the normal", "what_changes": "the aim", "about": "These values are gathered from the members' own records, and the series may have further members that aren't given here. A pair of members is compared in the methods that have both. The methods disagree on it if two put it in opposite orders, each by more than any stated margin, and it's otherwise too close to tell if one is within that margin. Signs are counted likewise. A percentage is null where the mean size is within the margin. Agreement between methods doesn't show that they're right.", "quantities": [{"quantity": "the share of its energy that the projectile takes away, in %", "methods_and_checks": ["Each value is from one trajectory of a neutral atom into a slab at rest, by Born–Oppenheimer dynamics in VASP in the functional that is named. It hasn't been checked against measurements. The periodic cells are small, which can change what leaves and the damage. Such cells were tested against much larger ones with Ar, on a learned potential. Where either cell lost an atom off its top, both lost as many in about 70%. The counts of broken bonds differed by 28% of their mean. Bonds are judged by distance."], "members": [{"member": "a point 0.1 Å from the highest Si atom", "note": "In r²SCAN: The Ar is reflected, and keeps 4.60 eV (18.4% of its energy). Nothing else leaves within 204 fs. No bond is left broken or new. Its own record lists a doubt.", "r²SCAN": 18.4}, {"member": "point 1 of an evenly scattered sequence", "note": "In r²SCAN: The Ar is reflected, and keeps 4.60 eV (18.4% of its energy). Nothing else leaves within 277 fs. No bond is left broken or new.", "r²SCAN": 18.4}]}, {"quantity": "the projectile's greatest depth beneath the host's highest atom, in Å", "methods_and_checks": ["Each value is from one trajectory of a neutral atom into a slab at rest, by Born–Oppenheimer dynamics in VASP in the functional that is named. It hasn't been checked against measurements."], "members": [{"member": "a point 0.1 Å from the highest Si atom", "note": "Its own record lists a doubt.", "r²SCAN": -1.21}, {"member": "point 1 of an evenly scattered sequence", "r²SCAN": -0.06}]}, {"quantity": "the greatest kinetic energy of any of the slab's atoms, in eV", "methods_and_checks": ["Each value is from one trajectory of a neutral atom into a slab at rest, by Born–Oppenheimer dynamics in VASP in the functional that is named. It hasn't been checked against measurements."], "members": [{"member": "a point 0.1 Å from the highest Si atom", "note": "Its own record lists a doubt.", "r²SCAN": 7.26}, {"member": "point 1 of an evenly scattered sequence", "r²SCAN": 7.57}]}, {"quantity": "the potential energy at the step with the greatest force on the projectile, in eV", "methods_and_checks": ["Single points in VASP on structures from one r²SCAN trajectory for each member, counted from the slab at rest and the projectile far away. All the methods share those structures, and what an impact leaves is partly chance, so their agreement doesn't make a jump between members a trend. No such energy has been checked against a measurement."], "members": [{"member": "a point 0.1 Å from the highest Si atom", "note": "Its own record lists a doubt.", "r²SCAN": 6.16, "r²SCAN+rVV10": 6.02, "PBEsol": 5.75, "RPBE": 6.52}, {"member": "point 1 of an evenly scattered sequence", "r²SCAN": 9.9, "r²SCAN+rVV10": 9.71, "PBEsol": 9.22, "RPBE": 10.42, "HSE06": 9.9}], "agreement": {"margin": 0.2, "all methods": {"on_each_member's_sign": {"agree": 2, "disagree": 0}, "on_each_pair's_order": {"agree": 1, "disagree": 0}}, "r²SCAN+rVV10 against r²SCAN": {"on_each_member's_sign": {"agree": 2, "disagree": 0}, "on_each_pair's_order": {"agree": 1, "disagree": 0}, "mean_difference": -0.165, "mean_absolute_difference_as_percent_of_the_mean_size": 2.1, "mean_absolute_difference_in_changes_between_members_as_percent_of_their_mean_size": 1.3}, "PBEsol against r²SCAN": {"on_each_member's_sign": {"agree": 2, "disagree": 0}, "on_each_pair's_order": {"agree": 1, "disagree": 0}, "mean_difference": -0.545, "mean_absolute_difference_as_percent_of_the_mean_size": 6.8, "mean_absolute_difference_in_changes_between_members_as_percent_of_their_mean_size": 7.2}, "RPBE against r²SCAN": {"on_each_member's_sign": {"agree": 2, "disagree": 0}, "on_each_pair's_order": {"agree": 1, "disagree": 0}, "mean_difference": 0.44, "mean_absolute_difference_as_percent_of_the_mean_size": 5.5, "mean_absolute_difference_in_changes_between_members_as_percent_of_their_mean_size": 4.3}}}]}